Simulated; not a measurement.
{"material": "P4₂/mnm MgF₂(101) on P-1 HfZrO₄(110) [baddeleyite (110)]", "family": "junctions of semiconductors and insulators", "design": {"substrate": "HfZrO4", "film": "MgF2", "fit": 1}, "method": "One abrupt interface between two stoichiometric slabs in vacuum, at 0 K, with the film strained to the substrate. Indices are on the axes of each space group's standard setting. Each crystal was relaxed beforehand in r²SCAN+rVV10 in VASP. The learned potential PET-MAD ranked its faces and endings, and with D3 chose the arrangement, and but for magnetic metals and some other magnets set the film's thinning and inner displacements and each slab's far face, which DFT holds as they are. r²SCAN+rVV10 in our DFT code (PAW, 480 eV, dipole correction) relaxed up to 6 Å on each side of the interface, and the same atoms of each slab alone, for up to three pairs of endings. The values are those of the pair with the highest work of separation less the cost of its two cuts, which is the potential's less what the bare slabs gain in DFT. Band edges are those of the unstrained bulk crystals in HSE06, plus any spin–orbit shift from r²SCAN in VASP, lined up by the atoms' potentials in each slab's middle, and followed to the interface along any field there.", "check_against_measurements": {"summary": "The valence offsets were compared with published measurements on 103 pairs, whatever face was measured, and the conduction offsets on 40, many of them derived from measured gaps. They were 0.91 and 0.93 eV off (root mean square). Half of the valence offsets were within 0.38 eV, but 19 missed by over 1 eV, and the worst by 3.9 eV. Sorted afterwards, those with a face that is said to be made neutral by a partly filled plane, or with a warning of a field, did no better than predicting no change, and those with a gap of over 6 eV were about 1.2 eV off. The work and the dipole are unchecked. About a fifth of the library was added after this comparison: most of its magnets, ordered alloys and semimetals, every crystal of over 24 atoms, and those with Pr, Nd or a noble gas.", "properties": {"valence offset": {"bar": "missed, with a mean error in a change of 0.92 eV, against a bar of 0.35 and 1.76 for predicting no change", "least_change_taken_as_resolved": "0.95 eV"}, "conduction offset": {"bar": "missed, with a mean error in a change of 0.70 eV, against a bar of 0.35 and 1.42 for predicting no change", "least_change_taken_as_resolved": "0.95 eV"}}}, "warnings": ["HfZrO₄ is a small ordered cell, which stands for a crystal whose mixed atoms are usually disordered. Its gap and band edges may differ from a random one's by a few tenths of an eV.", "Nothing tests how far the two crystals would react in time, or whether this interface could be grown. Other faces, endings or oxygen contents can give very different values."], "caution": "Some of these results are doubtful; see the notes after them.", "substrate": {"formula": "HfZrO4", "space_group": "P-1", "lattice_lengths_A": [5.118, 5.194, 5.295], "face": "(110)", "cells_in_the_ending": 1, "outer_planes_before_relaxing": "ZrO₃, Hf at 0.5 Å, O at 0.8 Å, O at 1.5 Å", "on_the_relaxed_bare_face": "each element's outermost atom lies at a depth of 0.0 Å for O, 0.4 Å for Zr and 0.5 Å for Hf", "hse06_gap_eV": 5.37, "r2scan_rvv10_gap_without_spin_orbit_coupling_eV": 4.29, "spin_orbit_coupling_included": true, "bare_ionisation_energy_eV": 6.95, "bare_electron_affinity_eV": 1.58}, "film": {"formula": "MgF2", "space_group": "P4_2/mnm", "lattice_lengths_A": [4.586, 4.586, 3.027], "face": "(101)", "cells_in_the_ending": 1, "outer_planes_before_relaxing": "F₂, Mg₂ at 0.8 Å, F₂ at 1.5 Å, F₂ at 2.5 Å", "on_the_relaxed_bare_face": "each element's outermost atom lies at a depth of 0.0 Å for F and 0.8 Å for Mg", "note": "The lattice lengths are the unstrained crystal's, and the bare levels the strained film's.", "hse06_gap_eV": 9.63, "r2scan_rvv10_gap_without_spin_orbit_coupling_eV": 8.14, "spin_orbit_coupling_included": false, "bare_ionisation_energy_eV": 10.62, "bare_electron_affinity_eV": 0.99}, "fit": "3 cells of MgF₂(101) on 2 of HfZrO₄(110), with [11-1] along [1-10], in 76.6 Å² and 264 atoms; the film is strained by +3.3% and −1.9% in the plane and −0.3% along its normal", "values": {"valence_offset_eV": -2.71, "conduction_offset_eV": 1.56, "work_of_separation_J_per_m2": 1.27, "shortest_distance_across_A": 1.94, "interface_dipole_eV": 0.96, "alignment": "straddling (type I), with the lower conduction edge in HfZrO₄ and the higher valence edge in HfZrO₄"}, "standard_errors": {}, "definitions": {"valence_offset_eV": "The film's valence edge less the substrate's.", "conduction_offset_eV": "The film's conduction edge less the substrate's.", "work_of_separation_J_per_m2": "The energy to part the interface into two relaxed slabs, with the film still strained.", "shortest_distance_across_A": "The shortest distance between an atom of the substrate and one of the film.", "interface_dipole_eV": "How far joining raises the film's levels against the substrate's, from where a common vacuum level puts them."}, "search": ["the learned potential PET-MAD, with D3's dispersion, relaxed 32 placings, and has a work of separation of 1.29 J/m² for this one", "HfZrO₄ ends, before relaxing and in one cell of its face, in ZrO₃, Hf at 0.5 Å, O at 0.8 Å, O at 1.5 Å", "MgF₂ ends, before relaxing and in one cell of its face, in F₂, Mg₂ at 0.8 Å, F₂ at 1.5 Å, F₂ at 2.5 Å", "HfZrO₄'s indices are on its ordered cell's axes, and its (110) is the (110) face of its parent baddeleyite"], "other_endings": [], "bonding": "shortest distance across 1.94 Å (Mg–O, the film's atom first); contacts within 1.17 times their covalent radii and 0.7 Å of both atoms' shortest: Mg–O 6.5 per nm² at 1.94–2.23 Å, F–Hf 2.6 per nm² at 2.11–2.16 Å, F–Zr 5.2 per nm² at 2.12–2.27 Å", "structure": {"cell_A": [[0.821, 7.237, 0.0], [-10.589, 0.0, 0.0], [0.0, 0.0, 50.4]], "symbols": "O O O Zr Hf O O Hf Zr O O O O O O Zr Hf O O Hf Zr O O O O O O Zr Hf O O Hf Zr O O O O O O Zr Hf O O Hf Zr O O O O O O Zr Hf O O Hf Zr O O O O O O Zr Hf O O Hf Zr O O O O O O Zr Hf O O Hf Zr O O O O O O Zr Hf O O Hf Zr O O O O O O Zr Hf O O Hf Zr O O O O O O Zr Hf O O Hf Zr O O O F F Mg Mg F F F F Mg Mg F F F F Mg Mg F F F F Mg Mg F F F F Mg Mg F F F F Mg Mg F F F F Mg Mg F F F F Mg Mg F F F F Mg Mg F F F F Mg Mg F F F F Mg Mg F F F F Mg Mg F F F F Mg Mg F F F F Mg Mg F F F F Mg Mg F F F F Mg Mg F F F F Mg Mg F F F F Mg Mg F F F F Mg Mg F F F F Mg Mg F F F F Mg Mg F F F F Mg Mg F F F F Mg Mg F F F F Mg Mg F F", "substrate_atoms": 120, "positions_from_the_learned_potential_A": [[-2.73, 4.17, 6.61], [-0.22, 4.26, 6.66], [-3.02, 7.14, 6.74], [-1.39, 2.58, 6.97], [-1.48, 5.89, 7.12], [-1.25, 0.48, 6.94], [-5.01, 2.27, 8.09], [-4.04, 4.07, 8.24], [-4.87, 0.23, 8.37], [-2.39, 2.7, 8.63], [-0.02, 5.78, 8.7], [-2.64, 5.69, 8.81], [-3.68, 0.66, 10.17], [-1.04, 0.75, 10.24], [-4.04, 3.63, 10.32], [-1.41, 6.22, 10.48], [-2.33, 2.38, 10.66], [-1.41, 4.19, 10.91], [0.34, 5.94, 11.63], [-4.9, 0.52, 11.94], [0.33, 3.95, 12.13], [-2.32, 6.56, 12.25], [-0.9, 2.16, 12.35], [-3.54, 2.22, 12.4], [-3.68, 4.41, 13.8], [-1.04, 4.47, 13.85], [-4.91, 0.07, 13.94], [-2.26, 2.68, 14.07], [-2.33, 6.11, 14.25], [-2.27, 0.68, 14.56], [-0.5, 2.43, 15.26], [0.39, 4.24, 15.57], [-0.5, 0.43, 15.76], [-3.16, 3.04, 15.88], [-0.91, 5.88, 15.97], [-3.56, 5.94, 16.02], [-4.52, 0.89, 17.42], [-1.87, 0.95, 17.47], [0.38, 3.79, 17.57], [-2.28, 6.4, 17.69], [-3.17, 2.59, 17.88], [-2.29, 4.4, 18.19], [-0.51, 6.15, 18.88], [-0.43, 0.72, 19.17], [-0.54, 4.13, 19.35], [-3.16, 6.78, 19.51], [-1.74, 2.33, 19.6], [-4.39, 2.46, 19.66], [-4.57, 4.67, 21.03], [-1.93, 4.58, 21.0], [-0.41, 0.29, 21.19], [-3.19, 2.93, 21.41], [-3.22, 6.3, 21.53], [-3.17, 0.91, 21.84], [-1.44, 2.63, 22.63], [-0.47, 4.44, 22.67], [-1.41, 0.56, 22.86], [-4.02, 3.48, 23.2], [-1.75, 6.0, 22.98], [-4.43, 6.28, 23.31], [-8.02, 4.17, 6.61], [-5.51, 4.26, 6.66], [-8.31, 7.14, 6.74], [-6.69, 2.58, 6.97], [-6.78, 5.89, 7.12], [-6.55, 0.48, 6.94], [-10.31, 2.27, 8.09], [-9.34, 4.07, 8.24], [-10.16, 0.23, 8.37], [-7.68, 2.7, 8.63], [-5.31, 5.78, 8.7], [-7.94, 5.69, 8.81], [-8.98, 0.66, 10.17], [-6.34, 0.75, 10.24], [-9.34, 3.63, 10.32], [-6.7, 6.22, 10.48], [-7.63, 2.38, 10.66], [-6.7, 4.19, 10.91], [-4.96, 5.94, 11.63], [-10.19, 0.52, 11.94], [-4.96, 3.95, 12.13], [-7.62, 6.56, 12.25], [-6.19, 2.16, 12.35], [-8.84, 2.22, 12.4], [-8.98, 4.41, 13.8], [-6.33, 4.47, 13.85], [-10.2, 0.07, 13.94], [-7.56, 2.68, 14.07], [-7.63, 6.11, 14.25], [-7.57, 0.68, 14.56], [-5.79, 2.43, 15.26], [-4.91, 4.24, 15.57], [-5.8, 0.43, 15.76], [-8.45, 3.04, 15.88], [-6.21, 5.88, 15.97], [-8.85, 5.94, 16.02], [-9.81, 0.89, 17.42], [-7.16, 0.95, 17.47], [-4.92, 3.79, 17.57], [-7.57, 6.4, 17.69], [-8.46, 2.59, 17.88], [-7.58, 4.4, 18.19], [-5.79, 6.15, 18.85], [-5.74, 0.73, 19.19], [-5.82, 4.16, 19.35], [-8.43, 6.76, 19.54], [-7.03, 2.38, 19.61], [-9.67, 2.44, 19.66], [-9.85, 4.66, 21.0], [-7.19, 4.69, 21.09], [-5.78, 0.3, 21.19], [-8.4, 2.92, 21.34], [-8.48, 6.33, 21.63], [-8.39, 0.91, 21.86], [-6.65, 2.68, 22.63], [-5.76, 4.53, 22.75], [-6.61, 0.64, 23.01], [-9.24, 3.44, 23.12], [-7.05, 6.06, 23.26], [-9.87, 6.17, 23.37], [-3.32, 4.72, 43.76], [-5.13, 6.93, 43.79], [-7.44, 0.57, 42.99], [-3.46, 6.45, 42.98], [-4.25, 1.18, 42.3], [-1.58, 6.24, 42.3], [-4.19, 6.16, 41.2], [-6.84, 1.12, 41.21], [-4.68, 4.38, 40.49], [-5.05, 0.79, 40.49], [-5.13, 2.63, 39.72], [-3.29, 0.45, 39.71], [-5.88, 0.36, 38.72], [-3.92, 4.96, 38.73], [-5.54, 5.84, 37.96], [-5.95, 2.22, 37.96], [-2.22, 6.49, 37.19], [-4.18, 1.89, 37.18], [-6.79, 1.82, 36.2], [-4.82, 6.42, 36.21], [-7.27, 0.06, 35.44], [-3.05, 6.09, 35.44], [-3.94, 0.72, 34.67], [-1.28, 5.77, 34.67], [-3.89, 5.7, 33.69], [-6.55, 0.65, 33.69], [-4.37, 3.94, 32.92], [-4.78, 0.32, 32.92], [-4.85, 2.18, 32.15], [-2.19, 7.23, 32.15], [-4.8, 7.16, 31.17], [-3.65, 4.53, 31.17], [-5.27, 5.4, 30.4], [-5.68, 1.79, 30.4], [-1.92, 6.04, 29.58], [-3.93, 1.4, 29.64], [-6.5, 1.39, 28.62], [-4.5, 5.94, 28.65], [-6.09, 6.87, 27.91], [-2.75, 5.58, 27.81], [-3.72, 0.19, 27.04], [-4.91, 2.85, 27.04], [-3.38, 5.08, 25.92], [-5.43, 6.85, 26.01], [-8.79, 2.58, 24.79], [-3.62, 6.89, 25.17], [-5.1, 1.41, 24.52], [-2.38, 0.36, 24.81], [0.49, 7.13, 43.76], [-2.15, 2.11, 43.79], [-3.63, 2.99, 42.99], [-0.47, 1.63, 42.98], [-0.44, 3.59, 42.3], [-9.19, 1.41, 42.3], [-1.21, 1.34, 41.2], [-3.04, 3.53, 41.21], [-0.87, 6.8, 40.49], [-1.25, 3.2, 40.49], [-1.33, 5.04, 39.72], [-10.08, 2.86, 39.71], [-2.08, 2.77, 38.72], [-0.94, 0.14, 38.73], [-2.56, 1.01, 37.96], [-2.15, 4.63, 37.96], [-9.82, 1.66, 37.19], [-0.38, 4.3, 37.18], [-2.99, 4.24, 36.2], [-1.84, 1.6, 36.21], [-3.46, 2.48, 35.44], [-0.07, 1.27, 35.44], [-0.14, 3.13, 34.67], [-8.89, 0.94, 34.67], [-0.91, 0.88, 33.69], [-2.74, 3.06, 33.69], [-0.56, 6.35, 32.92], [-0.97, 2.73, 32.92], [-1.04, 4.59, 32.15], [-9.79, 2.41, 32.15], [-1.81, 2.34, 31.17], [0.15, 6.94, 31.17], [-2.29, 0.58, 30.4], [-1.88, 4.2, 30.4], [-9.52, 1.23, 29.66], [-0.11, 3.82, 29.55], [-2.73, 3.75, 28.61], [-1.55, 1.22, 28.62], [-3.32, 1.98, 27.89], [-10.25, 0.81, 27.94], [-10.26, 2.69, 26.92], [-0.9, 5.29, 27.07], [-0.6, 0.38, 26.37], [-2.72, 2.57, 26.1], [-4.31, 3.32, 25.19], [-1.01, 2.21, 25.62], [-0.69, 4.1, 24.8], [0.11, 1.48, 24.3], [-7.12, 2.31, 43.76], [-8.93, 4.52, 43.79], [0.17, 5.4, 42.99], [-7.26, 4.04, 42.98], [-7.23, 6.01, 42.3], [-5.39, 3.82, 42.3], [-7.99, 3.75, 41.2], [-9.82, 5.94, 41.21], [-8.48, 1.97, 40.49], [-8.03, 5.62, 40.49], [-8.94, 0.22, 39.72], [-6.27, 5.27, 39.71], [-8.87, 5.19, 38.72], [-7.72, 2.55, 38.73], [-9.34, 3.43, 37.96], [-8.93, 7.04, 37.96], [-6.02, 4.08, 37.19], [-7.16, 6.72, 37.18], [-9.77, 6.65, 36.2], [-8.63, 4.01, 36.21], [0.34, 4.89, 35.44], [-6.86, 3.68, 35.44], [-6.92, 5.54, 34.67], [-5.09, 3.35, 34.67], [-7.69, 3.29, 33.69], [-9.53, 5.48, 33.69], [-8.17, 1.53, 32.92], [-7.76, 5.15, 32.92], [-7.83, 7.0, 32.15], [-5.99, 4.82, 32.15], [-8.6, 4.75, 31.17], [-7.45, 2.12, 31.17], [-9.08, 2.99, 30.4], [-8.67, 6.61, 30.4], [-5.74, 3.63, 29.61], [-6.86, 6.32, 29.66], [-9.49, 6.2, 28.68], [-8.36, 3.56, 28.69], [-9.85, 4.48, 27.83], [-6.64, 3.26, 27.81], [-6.71, 5.13, 27.25], [-8.59, 0.21, 27.05], [-7.64, 2.89, 26.21], [-9.04, 5.2, 25.98], [-0.13, 5.99, 25.37], [-7.21, 6.03, 25.49], [-7.95, 0.89, 24.62], [-5.95, 4.37, 24.84]], "relaxed_positions_A": [[-2.73, 4.17, 6.61], [-0.22, 4.26, 6.66], [-3.02, 7.14, 6.74], [-1.39, 2.58, 6.97], [-1.48, 5.89, 7.12], [-1.25, 0.48, 6.94], [-5.01, 2.27, 8.09], [-4.04, 4.07, 8.24], [-4.87, 0.23, 8.37], [-2.39, 2.7, 8.63], [-0.02, 5.78, 8.7], [-2.64, 5.69, 8.81], [-3.68, 0.66, 10.17], [-1.04, 0.75, 10.24], [-4.04, 3.63, 10.32], [-1.41, 6.22, 10.48], [-2.33, 2.38, 10.66], [-1.41, 4.19, 10.91], [0.34, 5.94, 11.63], [-4.9, 0.52, 11.94], [0.33, 3.95, 12.13], [-2.32, 6.56, 12.25], [-0.9, 2.16, 12.35], [-3.54, 2.22, 12.4], [-3.68, 4.41, 13.8], [-1.04, 4.47, 13.85], [-4.91, 0.07, 13.94], [-2.26, 2.68, 14.07], [-2.33, 6.11, 14.25], [-2.27, 0.68, 14.56], [-0.5, 2.43, 15.26], [0.39, 4.24, 15.57], [-0.5, 0.43, 15.76], [-3.16, 3.04, 15.88], [-0.91, 5.88, 15.97], [-3.56, 5.94, 16.02], [-4.52, 0.89, 17.42], [-1.87, 0.95, 17.47], [0.38, 3.79, 17.57], [-2.28, 6.4, 17.69], [-3.17, 2.59, 17.88], [-2.29, 4.4, 18.19], [-0.5, 6.15, 18.87], [-0.43, 0.71, 19.17], [-0.53, 4.13, 19.35], [-3.15, 6.78, 19.52], [-1.74, 2.34, 19.6], [-4.39, 2.46, 19.67], [-4.56, 4.67, 21.02], [-1.91, 4.62, 21.03], [-0.42, 0.27, 21.17], [-3.17, 2.93, 21.4], [-3.2, 6.3, 21.55], [-3.16, 0.91, 21.82], [-1.42, 2.64, 22.6], [-0.47, 4.45, 22.66], [-1.4, 0.57, 22.86], [-4.0, 3.47, 23.19], [-1.75, 6.01, 23.07], [-4.44, 6.28, 23.32], [-8.02, 4.17, 6.61], [-5.51, 4.26, 6.66], [-8.31, 7.14, 6.74], [-6.69, 2.58, 6.97], [-6.78, 5.89, 7.12], [-6.55, 0.48, 6.94], [-10.31, 2.27, 8.09], [-9.34, 4.07, 8.24], [-10.16, 0.23, 8.37], [-7.68, 2.7, 8.63], [-5.31, 5.78, 8.7], [-7.94, 5.69, 8.81], [-8.98, 0.66, 10.17], [-6.34, 0.75, 10.24], [-9.34, 3.63, 10.32], [-6.7, 6.22, 10.48], [-7.63, 2.38, 10.66], [-6.7, 4.19, 10.91], [-4.96, 5.94, 11.63], [-10.19, 0.52, 11.94], [-4.96, 3.95, 12.13], [-7.62, 6.56, 12.25], [-6.19, 2.16, 12.35], [-8.84, 2.22, 12.4], [-8.98, 4.41, 13.8], [-6.33, 4.47, 13.85], [-10.2, 0.07, 13.94], [-7.56, 2.68, 14.07], [-7.63, 6.11, 14.25], [-7.57, 0.68, 14.56], [-5.79, 2.43, 15.26], [-4.91, 4.24, 15.57], [-5.8, 0.43, 15.76], [-8.45, 3.04, 15.88], [-6.21, 5.88, 15.97], [-8.85, 5.94, 16.02], [-9.81, 0.89, 17.42], [-7.16, 0.95, 17.47], [-4.92, 3.79, 17.57], [-7.57, 6.4, 17.69], [-8.46, 2.59, 17.88], [-7.58, 4.4, 18.19], [-5.78, 6.15, 18.85], [-5.74, 0.72, 19.19], [-5.81, 4.15, 19.35], [-8.42, 6.77, 19.54], [-7.03, 2.37, 19.61], [-9.68, 2.44, 19.66], [-9.84, 4.66, 21.0], [-7.18, 4.69, 21.08], [-5.78, 0.3, 21.18], [-8.4, 2.92, 21.33], [-8.47, 6.33, 21.62], [-8.39, 0.91, 21.85], [-6.65, 2.69, 22.62], [-5.75, 4.52, 22.74], [-6.61, 0.64, 22.99], [-9.23, 3.45, 23.1], [-7.05, 6.06, 23.25], [-9.87, 6.16, 23.38], [-3.33, 4.71, 43.76], [-5.15, 6.92, 43.78], [-7.45, 0.56, 42.98], [-3.47, 6.44, 42.98], [-4.26, 1.17, 42.3], [-1.6, 6.22, 42.29], [-4.21, 6.15, 41.2], [-6.86, 1.1, 41.2], [-4.69, 4.37, 40.48], [-5.07, 0.78, 40.48], [-5.15, 2.62, 39.71], [-3.31, 0.43, 39.7], [-5.9, 0.35, 38.72], [-3.94, 4.95, 38.72], [-5.56, 5.83, 37.95], [-5.97, 2.21, 37.95], [-2.23, 6.48, 37.18], [-4.2, 1.88, 37.18], [-6.81, 1.81, 36.2], [-4.84, 6.41, 36.2], [-7.28, 0.05, 35.43], [-3.07, 6.08, 35.43], [-3.96, 0.7, 34.67], [-1.3, 5.75, 34.66], [-3.91, 5.69, 33.68], [-6.57, 0.64, 33.69], [-4.39, 3.93, 32.92], [-4.8, 0.31, 32.92], [-4.86, 2.17, 32.15], [-2.2, 7.22, 32.14], [-4.81, 7.15, 31.16], [-3.67, 4.52, 31.17], [-5.29, 5.39, 30.4], [-5.7, 1.77, 30.4], [-1.93, 6.03, 29.58], [-3.94, 1.39, 29.64], [-6.51, 1.38, 28.62], [-4.5, 5.95, 28.65], [-6.1, 6.86, 27.9], [-2.76, 5.57, 27.79], [-3.71, 0.19, 27.01], [-4.93, 2.83, 27.03], [-3.39, 5.11, 25.9], [-5.43, 6.85, 26.01], [-8.81, 2.56, 24.78], [-3.63, 6.91, 25.15], [-5.12, 1.42, 24.52], [-2.41, 0.65, 24.75], [0.47, 7.12, 43.76], [-2.16, 2.1, 43.78], [-3.65, 2.97, 42.98], [-0.49, 1.62, 42.98], [-0.46, 3.58, 42.3], [-9.21, 1.4, 42.29], [-1.22, 1.33, 41.2], [-3.06, 3.52, 41.2], [-0.89, 6.79, 40.48], [-1.26, 3.19, 40.48], [-1.35, 5.03, 39.71], [-10.09, 2.85, 39.7], [-2.1, 2.76, 38.72], [-0.95, 0.12, 38.72], [-2.58, 1.0, 37.95], [-2.16, 4.62, 37.95], [-9.84, 1.65, 37.18], [-0.39, 4.29, 37.18], [-3.0, 4.23, 36.2], [-1.86, 1.59, 36.2], [-3.48, 2.46, 35.43], [-0.09, 1.26, 35.43], [-0.15, 3.12, 34.67], [-8.91, 0.93, 34.66], [-0.93, 0.86, 33.68], [-2.76, 3.05, 33.69], [-0.58, 6.34, 32.92], [-0.99, 2.72, 32.92], [-1.06, 4.58, 32.15], [-9.81, 2.39, 32.14], [-1.83, 2.33, 31.16], [0.14, 6.93, 31.17], [-2.31, 0.57, 30.4], [-1.9, 4.19, 30.4], [-9.54, 1.21, 29.64], [-0.13, 3.82, 29.55], [-2.76, 3.75, 28.64], [-1.58, 1.21, 28.62], [-3.34, 1.98, 27.89], [-10.28, 0.79, 27.91], [-10.32, 2.64, 26.91], [-0.91, 5.26, 27.04], [-0.64, 0.31, 26.34], [-2.7, 2.68, 26.19], [-4.3, 3.31, 25.19], [-1.07, 2.12, 25.58], [-0.66, 4.05, 24.78], [0.12, 1.46, 24.29], [-7.14, 2.29, 43.76], [-8.95, 4.51, 43.78], [0.15, 5.39, 42.98], [-7.28, 4.03, 42.98], [-7.25, 5.99, 42.3], [-5.4, 3.81, 42.29], [-8.01, 3.74, 41.2], [-9.84, 5.93, 41.2], [-8.5, 1.96, 40.48], [-8.05, 5.6, 40.48], [-8.95, 0.21, 39.71], [-6.29, 5.26, 39.7], [-8.88, 5.17, 38.72], [-7.74, 2.54, 38.72], [-9.36, 3.41, 37.95], [-8.95, 7.03, 37.95], [-6.04, 4.07, 37.18], [-7.18, 6.7, 37.18], [-9.79, 6.64, 36.2], [-8.64, 4.0, 36.2], [0.32, 4.88, 35.43], [-6.87, 3.67, 35.43], [-6.94, 5.53, 34.67], [-5.1, 3.34, 34.66], [-7.71, 3.28, 33.68], [-9.55, 5.46, 33.69], [-8.19, 1.52, 32.92], [-7.78, 5.13, 32.92], [-7.85, 6.99, 32.15], [-6.01, 4.81, 32.14], [-8.62, 4.74, 31.16], [-7.47, 2.1, 31.17], [-9.09, 2.98, 30.4], [-8.68, 6.6, 30.4], [-5.76, 3.62, 29.6], [-6.88, 6.31, 29.66], [-9.51, 6.17, 28.68], [-8.38, 3.54, 28.69], [-9.87, 4.44, 27.82], [-6.66, 3.25, 27.79], [-6.71, 5.11, 27.24], [-8.61, 0.2, 27.05], [-7.69, 2.87, 26.22], [-9.03, 5.15, 25.98], [-0.09, 5.92, 25.34], [-7.21, 6.02, 25.47], [-7.95, 0.88, 24.61], [-5.94, 4.36, 24.83]], "largest_force_eV_per_A": 0.057}, "notes_on_the_results": {"warnings": ["The joined cell has rearranged, moving an atom of Mg in MgF₂ by 1.8 Å, and another search could end elsewhere."]}, "run_times": ["structure search with the learned potential PET-MAD and D3 (264 atoms): 900 s on 16 vCPUs (AMD EPYC).", "r²SCAN+rVV10 potentials and edges of a bulk crystal in our DFT code, 2 runs (6 to 12 atoms): 3 to 6 s each on 16 vCPUs (AMD EPYC).", "HSE06 band edges of a bulk crystal in our DFT code, 2 runs (6 to 12 atoms): 5 to 9 s each on 16 vCPUs (AMD EPYC, Intel Xeon).", "r²SCAN+rVV10 relaxation of a slab in our DFT code, 3 runs (120 to 264 atoms): 52 to 1,279 s each on 16 vCPUs (AMD EPYC, Intel Xeon).", "r²SCAN+rVV10 single point of a slab in our DFT code, 3 runs (120 to 264 atoms): 56 to 392 s each on 16 vCPUs (AMD EPYC)."]}